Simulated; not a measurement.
{"formula": "HgCdPo2", "space_group": "R3m", "property": "plasma frequency and Fermi velocity", "method": {"name": "r²SCAN+rVV10", "program": "The DFT code and BoltzTraP2 26.3.1", "known_error": "In our tests on 28 metals, its plasma frequencies missed the measured ones by 13% in the median and were mostly too high, most of all in the magnets Fe and FeSn, at 1.7 and 2.6 times the measured."}, "notes": ["The remaining notes are on the crystal's structure and ground state.", "Nearly all the compounds of Po from which the hull is built are copies of like elements' compounds, so a missing competing phase is likelier than usual."], "caution": "Some of these results are doubtful; see the notes after them.", "values": {"plasma_frequency_eV": null, "rms_fermi_velocity_1e5_m_per_s": null, "resistivity_times_mean_free_path_1e-16_ohm_m2": null}, "structure": {"cell": {"a": 4.753, "c": 23.228}, "sites": [["Hg", "3a", 0, 0, 0], ["Cd", "3a", 0, 0, 0.4999], ["Po", "3a", 0, 0, 0.1256], ["Po", "3a", 0, 0, 0.6251]], "relaxed_in": "r²SCAN+rVV10", "starting_structure": "a guess, made by putting other elements into another crystal's structure, with its cell estimated from like compounds, by learned potentials and a fit to DFT's volumes"}, "ground_state": {"method": "r²SCAN+rVV10", "program": "dft", "energy_above_hull_meV_per_atom": 16, "magnetic_order": "none"}, "notes_on_the_results": {"notes": ["BoltzTraP2 interpolated the bands from 1030 irreducible k-points. The sums over the Fermi surface are at 300 K, without spin–orbit coupling. The plasma frequency is Drude's, unscreened. All electrons are taken to have one mean free path λ, which isn't calculated. Correlations that make electrons heavier are left out. The figures below failed a check, so they are only a guide, and aren't given as values.", "The plasma frequency is 0.23 eV in the ab plane and 0.20 along c, with a root mean square of 0.22. The root-mean-square velocity is 3.08 × 10⁵ m/s. On their own k-mesh, these sums have 0.007 states per eV and atom at the Fermi level.", "The resistivity times λ is 3500 × 10⁻¹⁶ Ω m² in the ab plane and 4600 along c, with a harmonic mean of 3800. A product of over 999 isn't given as a value, since it is only rough, and the k-mesh's noise can make it far too low.", "With under 0.02 states per eV and atom at the Fermi level the sums are unsure, since the k-meshes may miss or misjudge such small pockets of carriers. The valence and conduction bands overlap by next to nothing, if at all, so the number of carriers depends strongly on the temperature.", "A plasma frequency under 0.2 eV may be mostly the k-mesh's noise.", "The remaining notes are on the crystal's structure and ground state.", "The ground state's bands, in r²SCAN+rVV10, touch or overlap only slightly, and that functional can close a real gap."]}, "run_times": {"this_property": ["r²SCAN+rVV10 single point with band energies, 2 runs (4 atoms, 320 k-points): 54 s (bands at 58 k-points) and 71 s (bands at 144 k-points) on 4 vCPUs (Intel Xeon).", "r²SCAN+rVV10 single point with band energies, 5 runs (4 atoms, 320 k-points): from 28 s (bands at 320 k-points) to 90 s (bands at 1,030 k-points) on 16 vCPUs (Intel Xeon), summing to 3.6 min.", "BoltzTraP2, band interpolation and Boltzmann transport, 4 runs (4 atoms, 3 bands): from 3 s (144 irreducible k-points) to 8 s (1,030 irreducible k-points) on 4 vCPUs (AMD EPYC), summing to 19 s.", "Together these used 67 vCPU-minutes."]}}